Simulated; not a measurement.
{"series": "OH replaced by F, on hydroxylated monoclinic ZrO₂(001), with 7.5 bridging OH per nm²", "what_changes": "the coverage", "about": "These values are gathered from the members' own records, and the series may have further members that aren't given here. A pair of members is compared in the methods that have both. The methods disagree on it if two put it in opposite orders, each by more than any stated margin, and it's otherwise too close to tell if one is within that margin. Signs are counted likewise. A percentage is null where the mean size is within the margin. Agreement between methods doesn't show that they're right.", "quantities": [{"quantity": "the mean energy of OH(surface) + HF(g) → F(surface) + H₂O(g), in eV", "methods_and_checks": ["r²SCAN+rVV10, on the lowest structures that a search on learned potentials and DFT's relaxations found. A mean or a change counts from the starting surface. RPBE, rev-vdW-DF2 and HSE06 are single points on the r²SCAN+rVV10 structures and lattice, and of those only rev-vdW-DF2 has dispersion. The cell keeps the untreated lattice, so a modified layer can be strained. Energies have no zero-point, thermal or spin–orbit terms, and none is a barrier. These values haven't been checked against measurements."], "members": [{"member": "0.9 per nm², or 1/4 for each (1×1) cell of the unreconstructed face", "note": "The added atoms lie on the surface, and break none of its back bonds.", "r²SCAN+rVV10": -0.49, "RPBE": -0.59, "rev-vdW-DF2": -0.46, "HSE06": -0.51}, {"member": "1.9 per nm², or 1/2 for each (1×1) cell of the unreconstructed face", "note": "The added atoms lie on the surface, and break none of its back bonds.", "r²SCAN+rVV10": -0.49, "RPBE": -0.58, "rev-vdW-DF2": -0.46, "HSE06": -0.51}, {"member": "3.7 per nm², or 1 for each (1×1) cell of the unreconstructed face", "note": "The added atoms lie on the surface, and break none of its back bonds.", "r²SCAN+rVV10": -0.48, "RPBE": -0.57, "rev-vdW-DF2": -0.44, "HSE06": -0.49}, {"member": "5.6 per nm², or 3/2 for each (1×1) cell of the unreconstructed face", "note": "The added atoms lie on the surface, and break none of its back bonds.", "r²SCAN+rVV10": -0.43, "RPBE": -0.54, "rev-vdW-DF2": -0.39, "HSE06": -0.45}, {"member": "7.5 per nm², or 2 for each (1×1) cell of the unreconstructed face", "note": "The added atoms lie on the surface, and break none of its back bonds.", "r²SCAN+rVV10": -0.41, "RPBE": -0.52, "rev-vdW-DF2": -0.38, "HSE06": -0.44}], "agreement": {"margin": 0.03, "all methods": {"on_each_member's_sign": {"agree": 5, "disagree": 0}, "on_each_pair's_order": {"agree": 5, "disagree": 0, "too_close_to_tell": 5}}, "RPBE against r²SCAN+rVV10": {"on_each_member's_sign": {"agree": 5, "disagree": 0}, "on_each_pair's_order": {"agree": 5, "disagree": 0, "too_close_to_tell": 5}, "mean_difference": -0.1, "mean_absolute_difference_as_percent_of_the_mean_size": 21.7, "mean_absolute_difference_in_changes_between_members_as_percent_of_their_mean_size": 27.3}, "rev-vdW-DF2 against r²SCAN+rVV10": {"on_each_member's_sign": {"agree": 5, "disagree": 0}, "on_each_pair's_order": {"agree": 6, "disagree": 0, "too_close_to_tell": 4}, "mean_difference": 0.034, "mean_absolute_difference_as_percent_of_the_mean_size": 7.4, "mean_absolute_difference_in_changes_between_members_as_percent_of_their_mean_size": 13.6}, "HSE06 against r²SCAN+rVV10": {"on_each_member's_sign": {"agree": 5, "disagree": 0}, "on_each_pair's_order": {"agree": 6, "disagree": 0, "too_close_to_tell": 4}, "mean_difference": -0.02, "mean_absolute_difference_as_percent_of_the_mean_size": 4.3, "mean_absolute_difference_in_changes_between_members_as_percent_of_their_mean_size": 18.2}}}, {"quantity": "the rise of the vacuum level over the slab's inside, in eV", "methods_and_checks": ["r²SCAN+rVV10, on the lowest structures that a search on learned potentials and DFT's relaxations found. A mean or a change counts from the starting surface. RPBE, rev-vdW-DF2 and HSE06 are single points on the r²SCAN+rVV10 structures and lattice, and of those only rev-vdW-DF2 has dispersion. The cell keeps the untreated lattice, so a modified layer can be strained. Energies have no zero-point, thermal or spin–orbit terms, and none is a barrier. These values haven't been checked against measurements."], "members": [{"member": "0.9 per nm², or 1/4 for each (1×1) cell of the unreconstructed face", "r²SCAN+rVV10": 0.13, "RPBE": 0.13, "rev-vdW-DF2": 0.13, "HSE06": 0.14}, {"member": "1.9 per nm², or 1/2 for each (1×1) cell of the unreconstructed face", "r²SCAN+rVV10": 0.3, "RPBE": 0.29, "rev-vdW-DF2": 0.29, "HSE06": 0.31}, {"member": "3.7 per nm², or 1 for each (1×1) cell of the unreconstructed face", "r²SCAN+rVV10": 0.73, "RPBE": 0.71, "rev-vdW-DF2": 0.71, "HSE06": 0.74}, {"member": "5.6 per nm², or 3/2 for each (1×1) cell of the unreconstructed face", "r²SCAN+rVV10": 0.85, "RPBE": 0.83, "rev-vdW-DF2": 0.83, "HSE06": 0.88}, {"member": "7.5 per nm², or 2 for each (1×1) cell of the unreconstructed face", "r²SCAN+rVV10": 0.88, "RPBE": 0.86, "rev-vdW-DF2": 0.87, "HSE06": 0.9}], "agreement": {"margin": 0.03, "all methods": {"on_each_member's_sign": {"agree": 5, "disagree": 0}, "on_each_pair's_order": {"agree": 9, "disagree": 0, "too_close_to_tell": 1}}, "RPBE against r²SCAN+rVV10": {"on_each_member's_sign": {"agree": 5, "disagree": 0}, "on_each_pair's_order": {"agree": 9, "disagree": 0, "too_close_to_tell": 1}, "mean_difference": -0.014, "mean_absolute_difference_as_percent_of_the_mean_size": 2.4, "mean_absolute_difference_in_changes_between_members_as_percent_of_their_mean_size": 2.4}, "rev-vdW-DF2 against r²SCAN+rVV10": {"on_each_member's_sign": {"agree": 5, "disagree": 0}, "on_each_pair's_order": {"agree": 9, "disagree": 0, "too_close_to_tell": 1}, "mean_difference": -0.012, "mean_absolute_difference_as_percent_of_the_mean_size": 2.1, "mean_absolute_difference_in_changes_between_members_as_percent_of_their_mean_size": 2.4}, "HSE06 against r²SCAN+rVV10": {"on_each_member's_sign": {"agree": 5, "disagree": 0}, "on_each_pair's_order": {"agree": 9, "disagree": 0, "too_close_to_tell": 1}, "mean_difference": 0.016, "mean_absolute_difference_as_percent_of_the_mean_size": 2.8, "mean_absolute_difference_in_changes_between_members_as_percent_of_their_mean_size": 2.4}}}, {"quantity": "the energy to take off ZrF₄(g), in eV", "methods_and_checks": ["r²SCAN+rVV10. Each value is one local removal from the lowest structure that a search found, with ligands from within 5 Å. What stays behind was only relaxed, so a value is an upper bound, and can jump by several eV between members with the atom that was within reach and how well its hole heals. All the methods share those structures, so their agreement doesn't make such a jump a trend in etching. None has been checked against a measurement. RPBE, rev-vdW-DF2 and HSE06 are single points on the r²SCAN+rVV10 structures and lattice, and of those only rev-vdW-DF2 has dispersion. The cell keeps the untreated lattice, so a modified layer can be strained. Energies have no zero-point, thermal or spin–orbit terms, and none is a barrier."], "members": [{"member": "5.6 per nm², or 3/2 for each (1×1) cell of the unreconstructed face", "note": "Bonds cut: 4 Zr–O and 6 Zr–F. It had 2 of its 4 ligands, and took 2 from other atoms.", "r²SCAN+rVV10": 5.81, "RPBE": 2.5, "rev-vdW-DF2": 4.8, "HSE06": 4.44}, {"member": "7.5 per nm², or 2 for each (1×1) cell of the unreconstructed face", "note": "Bonds cut: 4 Zr–O and 6 Zr–F. It had 2 of its 4 ligands, and took 2 from other atoms.", "r²SCAN+rVV10": 6.36, "RPBE": 3.18, "rev-vdW-DF2": 5.38, "HSE06": 5.01}], "agreement": {"margin": 0.03, "all methods": {"on_each_member's_sign": {"agree": 2, "disagree": 0}, "on_each_pair's_order": {"agree": 1, "disagree": 0}}, "RPBE against r²SCAN+rVV10": {"on_each_member's_sign": {"agree": 2, "disagree": 0}, "on_each_pair's_order": {"agree": 1, "disagree": 0}, "mean_difference": -3.25, "mean_absolute_difference_as_percent_of_the_mean_size": 53.3, "mean_absolute_difference_in_changes_between_members_as_percent_of_their_mean_size": 23.6}, "rev-vdW-DF2 against r²SCAN+rVV10": {"on_each_member's_sign": {"agree": 2, "disagree": 0}, "on_each_pair's_order": {"agree": 1, "disagree": 0}, "mean_difference": -0.995, "mean_absolute_difference_as_percent_of_the_mean_size": 16.4, "mean_absolute_difference_in_changes_between_members_as_percent_of_their_mean_size": 5.5}, "HSE06 against r²SCAN+rVV10": {"on_each_member's_sign": {"agree": 2, "disagree": 0}, "on_each_pair's_order": {"agree": 1, "disagree": 0}, "mean_difference": -1.36, "mean_absolute_difference_as_percent_of_the_mean_size": 22.4, "mean_absolute_difference_in_changes_between_members_as_percent_of_their_mean_size": 3.6}}}]}